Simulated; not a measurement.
{"series": "Adsorption of compounds of Al on AlN(0001), with OH on three in four of the top Al atoms and H₂O on the rest", "what_changes": "the ligands", "about": "These values are gathered from the members' own records, and the series may have further members that aren't given here. A pair of members is compared in the methods that have both. The methods disagree on it if two put it in opposite orders, each by more than any stated margin, and it's otherwise too close to tell if one is within that margin. Signs are counted likewise. A percentage is null where the mean size is within the margin. Agreement between methods doesn't show that they're right.", "quantities": [{"quantity": "adsorption energy, in eV", "methods_and_checks": ["Plane-wave PAW DFT, with one adsorbate in a periodic slab's cell. A learned potential proposed the poses, r²SCAN+rVV10 relaxed the best, and the other functionals took its lowest structure, which they relaxed again on metals and left as it was elsewhere, so another form may be lower in them. Each value is for the lowest structure found in which the adsorbate stays whole, counted from the clean slab and the free adsorbate, and is negative for binding. A member that reacted in every start, or in effect in its lowest structure, is missing. Reactions weren't searched for and no barrier was calculated, so a member with no remark on a lower product may be only metastable too. Members can also differ in their cell, as each one's coverage shows, and unlike surfaces in their slab's thickness and in how fully they're ended."], "members": [{"member": "AlCl3", "note": "1.0 per nm²; Al bonded to the surface's O at 1.95 Å, hydrogen-bonded, with 1 O–H bond of the slab opened; counted from a metastable form of the clean slab; counted from the monomer, though its vapour can be largely dimers; its class is unchecked against measurements", "r²SCAN+rVV10": -2.94, "rev-vdW-DF2": -2.59, "RPBE-D3": -2.29, "HSE06-D3": -3.04, "ωB97M-V": -2.9}, {"member": "AlMe2Cl", "note": "1.0 per nm²; Al bonded to the surface's O at 1.87 Å, hydrogen-bonded; counted from a metastable form of the clean slab; counted from the monomer, though its vapour can be largely dimers; its class is unchecked against measurements", "r²SCAN+rVV10": -1.79, "rev-vdW-DF2": -1.58, "RPBE-D3": -1.37, "HSE06-D3": -1.87, "ωB97M-V": -1.66}, {"member": "AlMe3", "note": "1.0 per nm²; Al bonded to the surface's O at 1.93 Å; counted from a metastable form of the clean slab; counted from the monomer, though its vapour can be largely dimers; its class is unchecked against measurements", "r²SCAN+rVV10": -1.38, "rev-vdW-DF2": -1.15, "RPBE-D3": -1.01, "HSE06-D3": -1.39, "ωB97M-V": -1.3}], "agreement": {"margin": 0.05, "all methods": {"on_each_member's_sign": {"agree": 3, "disagree": 0}, "on_each_pair's_order": {"agree": 3, "disagree": 0}}, "rev-vdW-DF2 against r²SCAN+rVV10": {"on_each_member's_sign": {"agree": 3, "disagree": 0}, "on_each_pair's_order": {"agree": 3, "disagree": 0}, "mean_difference": 0.263, "mean_absolute_difference_as_percent_of_the_mean_size": 12.9, "mean_absolute_difference_in_changes_between_members_as_percent_of_their_mean_size": 9.0}, "RPBE-D3 against r²SCAN+rVV10": {"on_each_member's_sign": {"agree": 3, "disagree": 0}, "on_each_pair's_order": {"agree": 3, "disagree": 0}, "mean_difference": 0.48, "mean_absolute_difference_as_percent_of_the_mean_size": 23.6, "mean_absolute_difference_in_changes_between_members_as_percent_of_their_mean_size": 17.9}, "HSE06-D3 against r²SCAN+rVV10": {"on_each_member's_sign": {"agree": 3, "disagree": 0}, "on_each_pair's_order": {"agree": 3, "disagree": 0}, "mean_difference": -0.0633, "mean_absolute_difference_as_percent_of_the_mean_size": 3.1, "mean_absolute_difference_in_changes_between_members_as_percent_of_their_mean_size": 5.8}, "ωB97M-V against r²SCAN+rVV10": {"on_each_member's_sign": {"agree": 3, "disagree": 0}, "on_each_pair's_order": {"agree": 3, "disagree": 0}, "mean_difference": 0.0833, "mean_absolute_difference_as_percent_of_the_mean_size": 4.1, "mean_absolute_difference_in_changes_between_members_as_percent_of_their_mean_size": 5.8}}}]}